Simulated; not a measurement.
{"material": "P6₃/mcm Hf₅Ge₃(10-10) on P2₁3 FeSi(110)", "family": "metals on semiconductors and insulators", "design": {"substrate": "FeSi", "film": "Hf5Ge3", "fit": 1}, "method": "One abrupt interface between two stoichiometric slabs in vacuum, at 0 K, with the film strained to the substrate. Indices are on the axes of each space group's standard setting. Each crystal was relaxed beforehand in r²SCAN+rVV10 in VASP. The learned potential PET-MAD ranked its faces and endings, and with D3 chose the arrangement, and but for magnetic metals and some other magnets set the film's thinning and inner displacements and each slab's far face, which DFT holds as they are. r²SCAN+rVV10 in our DFT code (PAW, 480 eV, dipole correction) relaxed up to 6 Å on each side of the interface, and the same atoms of each slab alone, for up to three pairs of endings. The values are those of the pair with the highest work of separation less the cost of its two cuts, which is the potential's less what the bare slabs gain in DFT. Band edges are those of the unstrained bulk crystals in HSE06, plus any spin–orbit shift from r²SCAN in VASP, lined up by the atoms' potentials in each slab's middle, and followed to the interface along any field there.", "check_against_measurements": {"summary": "The barriers were compared with published measurements on 249 pairs, whatever face was measured and with a pair's two barriers related by its measured gap, and were 0.45 eV off for electrons and 0.53 for holes (root mean square), with the largest misses on wide gaps. Their differences between two substrates under one metal beat predicting none, though for electrons only narrowly without the gaps of over 5 eV, but those between two metals on one substrate didn't: they were 0.44 eV off against 0.38, though 70% of those measured at 0.2 eV or more had the right sign. The works were compared with those of 62 pairs, mostly from liquid drops on ceramics or glass and then raised by 28% (the median by which the solid metals' calculated surface energies exceed their liquids' measured surface tensions), and were 0.76 J/m² too high on average, most of all on nitrides, SiC and diamond, and their differences were worse than predicting none (1.04 against 0.54 J/m²). The dipole is unchecked. Where two metals' barriers were calculated to differ by 0.65 eV or more, the measured difference was typically a third of that, so a ranking of metals is the calculation's, and may not hold in real contacts. The 25 electron barriers that were calculated at 0.6 eV or less, with 1.5 eV or more for holes, were 0.5 eV too low on average. About a fifth of the library was added after this comparison: most of its magnets, ordered alloys and semimetals, every crystal of over 24 atoms, and those with Pr, Nd or a noble gas. Eleven electron barriers with those metals, seven of them Cr's, were then 0.77 eV off, or 0.43 without Cr on BN, which was 2.2 eV too low. Three more were stopped unfinished.", "properties": {"electron barrier": {"bar": "missed, with an error in a change of substrate of 0.63 eV, against a bar of 0.40 and 1.31 for predicting no change", "least_change_taken_as_resolved": "0.65 eV"}, "hole barrier": {"bar": "missed, with an error in a change of substrate of 0.80 eV, against a bar of 0.40 and 1.71 for predicting no change", "least_change_taken_as_resolved": "0.8 eV"}}, "failed": {"a barrier's change between two metals on one substrate": "an error of 0.44 eV, against a bar of 0.40 and 0.38 for predicting no change", "work of separation": "an error in a change of 1.04 J/m², against a bar of 0.45 and 0.54 for predicting no change"}}, "known_limit": "Against measurements of liquid metals on crystals with a gap, this method's works of separation did worse than predicting no change. They are those of ideal, clean faces, and can be many times the measured ones, above all on diamond, SiC and nitrides.", "warnings": ["FeSi is taken to have no magnetic order, and so has no spin here, whether or not r²SCAN would give it a moment.", "Nothing tests how far the two crystals would react in time, or whether this interface could be grown. Other faces, endings or oxygen contents can give very different values."], "caution": "Some of these results are doubtful; see the notes after them.", "substrate": {"formula": "FeSi", "space_group": "P2_13", "lattice_lengths_A": [4.399, 4.399, 4.399], "face": "(110)", "cells_in_the_ending": 1, "outer_planes_before_relaxing": "Si, FeSi at 0.6 Å, Fe₂ at 1.3 Å, FeSi at 2.1 Å", "on_the_relaxed_bare_face": "each element's outermost atom lies at a depth of 0.0 Å for Si and 0.6 Å for Fe", "hse06_gap_eV": 1.46, "r2scan_rvv10_gap_without_spin_orbit_coupling_eV": 0.33, "spin_orbit_coupling_included": false, "bare_ionisation_energy_eV": 5.96, "bare_electron_affinity_eV": 4.5}, "film": {"formula": "Hf5Ge3", "space_group": "P6_3/mcm", "lattice_lengths_A": [7.929, 7.929, 5.502], "face": "(10-10)", "cells_in_the_ending": 1, "outer_planes_before_relaxing": "Hf₂, Hf₂ at 0.6 Å, Ge₂ at 0.9 Å, Ge₂ at 2.5 Å", "on_the_relaxed_bare_face": "each element's outermost atom lies at a depth of 0.0 Å for Hf and 0.7 Å for Ge", "note": "The lattice lengths are the unstrained crystal's, and the bare levels the strained film's.", "bare_work_function_eV": 4.06}, "fit": "2 cells of Hf₅Ge₃(10-10) on 3 of FeSi(110), with [1-210] along [1-11], in 82.1 Å² and 256 atoms; the film is strained by −2.1% and −3.9% in the plane and +2.2% along its normal", "values": {"electron_barrier_eV": 0.78, "hole_barrier_eV": 0.67, "work_of_separation_J_per_m2": 4.54, "shortest_distance_across_A": 2.46, "interface_dipole_eV": -1.22}, "standard_errors": {}, "definitions": {"electron_barrier_eV": "The substrate's conduction edge less the Fermi level.", "hole_barrier_eV": "The Fermi level less the substrate's valence edge.", "work_of_separation_J_per_m2": "The energy to part the interface into two relaxed slabs, with the film still strained.", "shortest_distance_across_A": "The shortest distance between an atom of the substrate and one of the film.", "interface_dipole_eV": "How far joining raises the film's levels against the substrate's, from where a common vacuum level puts them."}, "search": ["the learned potential PET-MAD, with D3's dispersion, relaxed 30 placings of 3 pairs of endings, and has a work of separation of 4.63 J/m² for this one", "FeSi ends, before relaxing and in one cell of its face, in Si, FeSi at 0.6 Å, Fe₂ at 1.3 Å, FeSi at 2.1 Å", "Hf₅Ge₃ ends, before relaxing and in one cell of its face, in Hf₂, Hf₂ at 0.6 Å, Ge₂ at 0.9 Å, Ge₂ at 2.5 Å"], "other_endings": ["in the same DFT with Hf₅Ge₃ ending in Ge₂, Hf₂ at 0.4 Å, Hf₂ at 0.9 Å, Hf₂Ge₂ at 2.7 Å, which ranks 0.86 J/m² behind: electron barrier 0.80 eV, hole barrier 0.66 eV, dipole −0.81 eV and work of separation 3.45 J/m², with a bare work function of 4.49 eV for Hf₅Ge₃ and Ge–Fe nearest across (its joined cell's furthest atom, of Hf, moved 0.52 Å; less sure, for states deep in a bare slab's gap)", "in the same DFT with Hf₅Ge₃ ending in Hf₂Ge₂, Hf₂ at 1.7 Å, Hf₂ at 2.3 Å, Ge₂ at 2.7 Å, which ranks 1.21 J/m² behind: electron barrier 0.77 eV, hole barrier 0.69 eV, dipole −1.53 eV and work of separation 3.33 J/m², with a bare work function of 3.74 eV for Hf₅Ge₃ and Hf–Fe nearest across (its joined cell's furthest atom, of Hf, moved 1.05 Å; less sure, for states deep in a bare slab's gap and the start of a reaction or of mixing)"], "bonding": "shortest distance across 2.46 Å (Hf–Fe, the film's atom first); contacts within 1.17 times their covalent radii and 0.7 Å of both atoms' shortest: Hf–Fe 19.5 per nm² at 2.46–3.19 Å, Hf–Si 25.6 per nm² at 2.50–3.20 Å, Ge–Si 2.4 per nm² at 2.51–2.60 Å", "structure": {"cell_A": [[4.399, 6.221, 0.0], [-8.797, 6.221, 0.0], [0.0, 0.0, 51.2]], "symbols": "Si Fe Si Fe Fe Fe Si Si Si Fe Si Fe Fe Fe Si Si Si Fe Si Fe Fe Fe Si Si Si Fe Si Fe Fe Fe Si Si Si Fe Si Fe Fe Fe Si Si Si Fe Si Fe Fe Fe Si Si Si Fe Si Fe Fe Fe Si Si Si Fe Si Fe Fe Fe Si Si Si Fe Si Fe Fe Fe Si Si Si Fe Si Fe Fe Fe Si Si Si Fe Si Fe Fe Fe Si Si Si Fe Si Fe Fe Fe Si Si Si Fe Si Fe Fe Fe Si Si Si Fe Si Fe Fe Fe Si Si Si Fe Si Fe Fe Fe Si Si Si Fe Si Fe Fe Fe Si Si Si Fe Si Fe Fe Fe Si Si Si Fe Si Fe Fe Fe Si Si Si Fe Si Fe Fe Fe Si Si Si Fe Si Fe Fe Fe Si Si Si Fe Si Fe Fe Fe Si Si Si Fe Si Fe Fe Fe Si Si Si Fe Si Fe Fe Fe Si Si Si Fe Si Fe Fe Fe Si Si Hf Hf Ge Ge Hf Hf Hf Hf Ge Ge Ge Ge Hf Hf Hf Hf Hf Hf Ge Ge Hf Hf Hf Hf Ge Ge Ge Ge Hf Hf Hf Hf Hf Hf Ge Ge Hf Hf Hf Hf Ge Ge Ge Ge Hf Hf Hf Hf Hf Hf Ge Ge Hf Hf Hf Hf Ge Ge Ge Ge Hf Hf Hf Hf", "substrate_atoms": 192, "positions_from_the_learned_potential_A": [[-1.74, 6.09, 6.58], [-3.93, 11.78, 7.15], [-2.65, 9.9, 7.17], [-0.47, 9.41, 7.8], [-2.67, 7.75, 7.96], [-6.1, 5.34, 8.71], [-0.42, 7.24, 8.49], [-3.99, 10.91, 9.24], [-1.79, 9.3, 9.61], [-3.92, 8.62, 10.18], [-2.6, 6.81, 10.18], [-0.49, 6.23, 10.89], [-2.69, 10.88, 11.06], [-1.71, 8.47, 11.74], [-4.8, 4.09, 11.74], [-4.0, 7.78, 12.3], [-1.8, 6.22, 12.72], [-3.9, 11.74, 13.29], [-2.6, 9.9, 13.29], [-0.5, 9.33, 13.99], [-2.7, 7.78, 14.14], [-6.1, 5.37, 14.84], [-0.4, 7.21, 14.84], [-4.0, 10.89, 15.41], [-1.8, 9.33, 15.83], [-3.9, 8.63, 16.4], [-2.6, 6.79, 16.4], [-0.5, 6.22, 17.1], [-2.7, 10.89, 17.25], [-1.7, 8.48, 17.95], [-4.8, 4.1, 17.95], [-4.0, 7.78, 18.52], [-1.8, 6.22, 18.94], [-3.9, 11.74, 19.51], [-2.6, 9.9, 19.51], [-0.5, 9.33, 20.21], [-2.7, 7.78, 20.36], [-6.1, 5.37, 21.06], [-0.4, 7.21, 21.06], [-4.0, 10.89, 21.63], [-1.8, 9.33, 22.05], [-3.9, 8.63, 22.62], [-2.6, 6.79, 22.62], [-0.5, 6.22, 23.32], [-2.7, 10.89, 23.47], [-1.7, 8.48, 24.18], [-4.8, 4.1, 24.18], [-4.0, 7.78, 24.74], [-1.8, 6.22, 25.16], [-3.9, 11.73, 25.75], [-2.61, 9.9, 25.73], [-0.51, 9.37, 26.42], [-2.7, 7.78, 26.59], [-6.11, 5.37, 27.33], [-0.43, 7.22, 27.26], [-3.98, 10.88, 27.91], [-1.8, 9.38, 28.3], [-3.9, 8.65, 28.81], [-2.61, 6.76, 28.96], [-4.85, 6.29, 29.66], [-2.74, 10.81, 29.92], [-1.71, 8.46, 30.44], [-4.87, 4.27, 30.63], [-4.08, 8.11, 30.95], [-6.14, 6.09, 6.58], [0.47, 5.55, 7.15], [1.75, 3.68, 7.17], [-4.87, 9.41, 7.8], [-7.07, 7.75, 7.96], [2.7, 5.34, 8.71], [-4.82, 7.24, 8.49], [0.41, 4.69, 9.24], [-6.19, 9.3, 9.61], [0.48, 2.4, 10.18], [-7.0, 6.81, 10.18], [-4.89, 6.23, 10.89], [1.71, 4.66, 11.06], [-6.11, 8.47, 11.74], [-4.8, 10.31, 11.74], [0.4, 1.56, 12.3], [-6.2, 6.22, 12.72], [0.5, 5.52, 13.29], [1.8, 3.68, 13.29], [-4.9, 9.33, 13.99], [-7.09, 7.78, 14.14], [2.7, 5.37, 14.84], [-4.8, 7.21, 14.84], [0.4, 4.67, 15.41], [-6.2, 9.33, 15.83], [0.5, 2.41, 16.4], [-7.0, 6.79, 16.4], [-4.9, 6.22, 17.1], [1.7, 4.67, 17.25], [-6.1, 8.48, 17.95], [-4.8, 10.32, 17.95], [0.4, 1.56, 18.52], [-6.2, 6.22, 18.94], [0.5, 5.52, 19.51], [1.8, 3.68, 19.51], [-4.9, 9.33, 20.21], [-7.09, 7.78, 20.36], [2.7, 5.37, 21.06], [-4.8, 7.21, 21.06], [0.4, 4.67, 21.63], [-6.2, 9.33, 22.05], [0.5, 2.41, 22.62], [-7.0, 6.79, 22.62], [-4.9, 6.22, 23.32], [1.7, 4.67, 23.47], [-6.1, 8.48, 24.18], [-4.8, 10.32, 24.18], [0.4, 1.56, 24.74], [-6.2, 6.22, 25.16], [0.49, 5.53, 25.72], [1.8, 3.68, 25.71], [-4.87, 9.34, 26.41], [-7.09, 7.76, 26.57], [2.69, 5.35, 27.25], [-4.81, 7.21, 27.3], [0.37, 4.69, 27.83], [-6.23, 9.33, 28.16], [0.49, 2.38, 28.76], [-7.04, 6.68, 28.93], [3.86, 6.19, 29.5], [1.66, 4.6, 29.62], [-6.25, 8.39, 30.23], [-5.03, 10.33, 30.36], [0.36, 1.43, 30.92], [2.65, 6.09, 6.58], [-3.93, 5.55, 7.15], [-2.65, 3.68, 7.17], [-0.47, 3.19, 7.8], [1.73, 7.75, 7.96], [-1.7, 5.34, 8.71], [-0.42, 1.02, 8.49], [-3.99, 4.69, 9.24], [-1.79, 3.08, 9.61], [0.48, 8.62, 10.18], [1.8, 6.81, 10.18], [3.91, 6.23, 10.89], [-2.69, 4.66, 11.06], [-1.71, 2.25, 11.74], [-0.4, 4.09, 11.74], [0.4, 7.78, 12.3], [2.6, 6.22, 12.72], [-3.9, 5.52, 13.29], [-2.6, 3.68, 13.29], [-0.5, 3.11, 13.99], [1.7, 7.78, 14.14], [-1.7, 5.37, 14.84], [-0.4, 0.99, 14.84], [-4.0, 4.67, 15.41], [-1.8, 3.11, 15.83], [0.5, 8.63, 16.4], [1.8, 6.79, 16.4], [3.9, 6.22, 17.1], [-2.7, 4.67, 17.25], [-1.7, 2.26, 17.95], [-0.4, 4.1, 17.95], [0.4, 7.78, 18.52], [2.6, 6.22, 18.94], [-3.9, 5.52, 19.51], [-2.6, 3.68, 19.51], [-0.5, 3.11, 20.21], [1.7, 7.78, 20.36], [-1.7, 5.37, 21.06], [-0.4, 0.99, 21.06], [-4.0, 4.67, 21.63], [-1.8, 3.11, 22.05], [0.5, 8.63, 22.62], [1.8, 6.79, 22.62], [3.9, 6.22, 23.32], [-2.7, 4.67, 23.47], [-1.7, 2.26, 24.18], [-0.4, 4.1, 24.18], [0.4, 7.78, 24.74], [2.6, 6.22, 25.16], [-3.91, 5.53, 25.75], [-2.62, 3.69, 25.7], [-0.48, 3.12, 26.37], [1.7, 7.79, 26.55], [-1.73, 5.4, 27.31], [-0.41, 0.97, 27.25], [-4.0, 4.72, 27.91], [-1.81, 3.19, 28.12], [0.52, 8.69, 28.67], [1.75, 6.75, 28.79], [-0.46, 6.35, 29.6], [-2.66, 4.57, 29.79], [-1.63, 2.21, 30.09], [-0.37, 4.21, 30.43], [0.57, 8.22, 30.74], [-4.42, 8.7, 44.48], [-4.4, 4.06, 44.48], [-2.82, 10.96, 44.62], [-1.6, 8.02, 44.62], [-6.08, 6.37, 42.86], [-2.75, 6.4, 42.86], [-0.01, 7.94, 42.28], [-2.21, 9.5, 42.28], [-4.16, 4.41, 41.83], [-4.66, 8.36, 41.83], [-6.86, 5.26, 40.3], [-1.96, 7.52, 40.31], [-2.21, 4.83, 39.86], [-4.41, 6.39, 39.87], [-0.54, 9.53, 39.35], [-3.88, 9.47, 39.35], [-6.67, 5.53, 37.56], [-2.15, 7.24, 37.56], [-5.03, 7.83, 37.56], [-3.79, 4.94, 37.56], [-3.86, 9.52, 35.84], [-0.57, 9.53, 35.8], [-2.18, 4.86, 35.16], [-4.42, 6.38, 35.24], [-2.05, 7.56, 34.85], [-6.85, 5.26, 34.77], [-4.67, 8.46, 33.42], [-4.2, 4.4, 33.29], [-0.07, 7.78, 33.12], [-2.24, 9.48, 32.71], [-2.58, 6.14, 31.84], [-6.04, 6.44, 32.13], [-0.02, 5.59, 44.48], [-0.0, 0.95, 44.48], [1.58, 7.85, 44.62], [2.8, 4.91, 44.62], [-1.68, 3.26, 42.86], [1.65, 3.29, 42.86], [-4.41, 11.05, 42.28], [2.19, 6.39, 42.28], [0.24, 1.3, 41.83], [-0.26, 5.25, 41.83], [-2.46, 2.15, 40.3], [2.44, 4.4, 40.31], [-6.61, 7.94, 39.86], [-0.01, 3.28, 39.87], [3.86, 6.42, 39.35], [0.52, 6.36, 39.35], [-2.27, 2.42, 37.56], [2.25, 4.12, 37.56], [-0.63, 4.72, 37.56], [0.61, 1.83, 37.56], [0.52, 6.34, 35.81], [3.85, 6.4, 35.82], [-6.61, 7.94, 35.23], [-0.01, 3.28, 35.25], [2.47, 4.43, 34.79], [-2.48, 2.13, 34.9], [-0.17, 5.15, 33.19], [0.16, 1.33, 33.39], [-4.38, 11.19, 32.78], [2.1, 6.26, 31.56], [1.74, 3.34, 32.31], [-1.81, 3.09, 32.41]], "relaxed_positions_A": [[-1.74, 6.09, 6.58], [-3.93, 11.78, 7.15], [-2.65, 9.9, 7.17], [-0.47, 9.41, 7.8], [-2.67, 7.75, 7.96], [-6.1, 5.34, 8.71], [-0.42, 7.24, 8.49], [-3.99, 10.91, 9.24], [-1.79, 9.3, 9.61], [-3.92, 8.62, 10.18], [-2.6, 6.81, 10.18], [-0.49, 6.23, 10.89], [-2.69, 10.88, 11.06], [-1.71, 8.47, 11.74], [-4.8, 4.09, 11.74], [-4.0, 7.78, 12.3], [-1.8, 6.22, 12.72], [-3.9, 11.74, 13.29], [-2.6, 9.9, 13.29], [-0.5, 9.33, 13.99], [-2.7, 7.78, 14.14], [-6.1, 5.37, 14.84], [-0.4, 7.21, 14.84], [-4.0, 10.89, 15.41], [-1.8, 9.33, 15.83], [-3.9, 8.63, 16.4], [-2.6, 6.79, 16.4], [-0.5, 6.22, 17.1], [-2.7, 10.89, 17.25], [-1.7, 8.48, 17.95], [-4.8, 4.1, 17.95], [-4.0, 7.78, 18.52], [-1.8, 6.22, 18.94], [-3.9, 11.74, 19.51], [-2.6, 9.9, 19.51], [-0.5, 9.33, 20.21], [-2.7, 7.78, 20.36], [-6.1, 5.37, 21.06], [-0.4, 7.21, 21.06], [-4.0, 10.89, 21.63], [-1.8, 9.33, 22.05], [-3.9, 8.63, 22.62], [-2.6, 6.79, 22.62], [-0.5, 6.22, 23.32], [-2.7, 10.89, 23.47], [-1.7, 8.48, 24.18], [-4.8, 4.1, 24.18], [-4.0, 7.78, 24.74], [-1.8, 6.22, 25.16], [-3.9, 11.73, 25.74], [-2.6, 9.9, 25.74], [-0.51, 9.36, 26.42], [-2.7, 7.77, 26.59], [-6.1, 5.37, 27.33], [-0.42, 7.22, 27.28], [-3.99, 10.89, 27.91], [-1.8, 9.38, 28.3], [-3.9, 8.65, 28.81], [-2.61, 6.76, 28.96], [-4.84, 6.28, 29.67], [-2.73, 10.83, 29.9], [-1.72, 8.46, 30.44], [-4.86, 4.23, 30.55], [-4.06, 8.09, 30.95], [-6.14, 6.09, 6.58], [0.47, 5.55, 7.15], [1.75, 3.68, 7.17], [-4.87, 9.41, 7.8], [-7.07, 7.75, 7.96], [2.7, 5.34, 8.71], [-4.82, 7.24, 8.49], [0.41, 4.69, 9.24], [-6.19, 9.3, 9.61], [0.48, 2.4, 10.18], [-7.0, 6.81, 10.18], [-4.89, 6.23, 10.89], [1.71, 4.66, 11.06], [-6.11, 8.47, 11.74], [-4.8, 10.31, 11.74], [0.4, 1.56, 12.3], [-6.2, 6.22, 12.72], [0.5, 5.52, 13.29], [1.8, 3.68, 13.29], [-4.9, 9.33, 13.99], [-7.09, 7.78, 14.14], [2.7, 5.37, 14.84], [-4.8, 7.21, 14.84], [0.4, 4.67, 15.41], [-6.2, 9.33, 15.83], [0.5, 2.41, 16.4], [-7.0, 6.79, 16.4], [-4.9, 6.22, 17.1], [1.7, 4.67, 17.25], [-6.1, 8.48, 17.95], [-4.8, 10.32, 17.95], [0.4, 1.56, 18.52], [-6.2, 6.22, 18.94], [0.5, 5.52, 19.51], [1.8, 3.68, 19.51], [-4.9, 9.33, 20.21], [-7.09, 7.78, 20.36], [2.7, 5.37, 21.06], [-4.8, 7.21, 21.06], [0.4, 4.67, 21.63], [-6.2, 9.33, 22.05], [0.5, 2.41, 22.62], [-7.0, 6.79, 22.62], [-4.9, 6.22, 23.32], [1.7, 4.67, 23.47], [-6.1, 8.48, 24.18], [-4.8, 10.32, 24.18], [0.4, 1.56, 24.74], [-6.2, 6.22, 25.16], [0.49, 5.52, 25.72], [1.8, 3.68, 25.72], [-4.88, 9.33, 26.41], [-7.09, 7.76, 26.57], [2.69, 5.35, 27.25], [-4.8, 7.2, 27.31], [0.37, 4.68, 27.84], [-6.21, 9.33, 28.18], [0.48, 2.37, 28.81], [-7.03, 6.69, 28.93], [3.85, 6.18, 29.52], [1.66, 4.59, 29.63], [-6.23, 8.39, 30.24], [-5.01, 10.33, 30.38], [0.38, 1.36, 30.97], [2.65, 6.09, 6.58], [-3.93, 5.55, 7.15], [-2.65, 3.68, 7.17], [-0.47, 3.19, 7.8], [1.73, 7.75, 7.96], [-1.7, 5.34, 8.71], [-0.42, 1.02, 8.49], [-3.99, 4.69, 9.24], [-1.79, 3.08, 9.61], [0.48, 8.62, 10.18], [1.8, 6.81, 10.18], [3.91, 6.23, 10.89], [-2.69, 4.66, 11.06], [-1.71, 2.25, 11.74], [-0.4, 4.09, 11.74], [0.4, 7.78, 12.3], [2.6, 6.22, 12.72], [-3.9, 5.52, 13.29], [-2.6, 3.68, 13.29], [-0.5, 3.11, 13.99], [1.7, 7.78, 14.14], [-1.7, 5.37, 14.84], [-0.4, 0.99, 14.84], [-4.0, 4.67, 15.41], [-1.8, 3.11, 15.83], [0.5, 8.63, 16.4], [1.8, 6.79, 16.4], [3.9, 6.22, 17.1], [-2.7, 4.67, 17.25], [-1.7, 2.26, 17.95], [-0.4, 4.1, 17.95], [0.4, 7.78, 18.52], [2.6, 6.22, 18.94], [-3.9, 5.52, 19.51], [-2.6, 3.68, 19.51], [-0.5, 3.11, 20.21], [1.7, 7.78, 20.36], [-1.7, 5.37, 21.06], [-0.4, 0.99, 21.06], [-4.0, 4.67, 21.63], [-1.8, 3.11, 22.05], [0.5, 8.63, 22.62], [1.8, 6.79, 22.62], [3.9, 6.22, 23.32], [-2.7, 4.67, 23.47], [-1.7, 2.26, 24.18], [-0.4, 4.1, 24.18], [0.4, 7.78, 24.74], [2.6, 6.22, 25.16], [-3.91, 5.53, 25.74], [-2.62, 3.68, 25.71], [-0.49, 3.11, 26.39], [1.7, 7.77, 26.56], [-1.72, 5.39, 27.3], [-0.41, 0.97, 27.28], [-3.99, 4.71, 27.9], [-1.8, 3.18, 28.15], [0.51, 8.69, 28.71], [1.74, 6.75, 28.8], [-0.47, 6.32, 29.61], [-2.64, 4.58, 29.79], [-1.64, 2.22, 30.14], [-0.38, 4.19, 30.42], [0.52, 8.16, 30.78], [-4.42, 8.7, 44.54], [-4.4, 4.06, 44.54], [-2.82, 10.96, 44.68], [-1.6, 8.02, 44.67], [-6.08, 6.37, 42.91], [-2.75, 6.4, 42.91], [-0.01, 7.94, 42.33], [-2.21, 9.5, 42.33], [-4.16, 4.41, 41.88], [-4.66, 8.36, 41.88], [-6.86, 5.26, 40.36], [-1.96, 7.51, 40.36], [-2.21, 4.83, 39.92], [-4.41, 6.39, 39.92], [-0.54, 9.53, 39.41], [-3.88, 9.47, 39.4], [-6.67, 5.53, 37.61], [-2.15, 7.23, 37.61], [-5.03, 7.83, 37.61], [-3.79, 4.94, 37.61], [-3.86, 9.51, 35.91], [-0.56, 9.52, 35.87], [-2.17, 4.87, 35.2], [-4.42, 6.37, 35.28], [-2.07, 7.58, 34.88], [-6.85, 5.24, 34.82], [-4.66, 8.49, 33.45], [-4.19, 4.4, 33.32], [-0.03, 7.75, 33.19], [-2.21, 9.5, 32.73], [-2.51, 6.13, 31.83], [-6.0, 6.43, 32.11], [-0.02, 5.59, 44.54], [-0.0, 0.95, 44.54], [1.58, 7.85, 44.68], [2.8, 4.91, 44.67], [-1.68, 3.26, 42.91], [1.65, 3.29, 42.91], [-4.41, 11.05, 42.33], [2.19, 6.38, 42.33], [0.24, 1.3, 41.88], [-0.27, 5.25, 41.88], [-2.46, 2.15, 40.36], [2.44, 4.4, 40.36], [-6.61, 7.94, 39.92], [-0.01, 3.28, 39.92], [3.85, 6.42, 39.41], [0.52, 6.36, 39.4], [-2.27, 2.42, 37.61], [2.25, 4.12, 37.61], [-0.63, 4.72, 37.61], [0.61, 1.83, 37.61], [0.51, 6.4, 35.95], [3.87, 6.37, 35.9], [-6.61, 7.94, 35.26], [0.0, 3.29, 35.32], [2.47, 4.44, 34.82], [-2.45, 2.11, 34.95], [-0.14, 5.14, 33.27], [0.16, 1.35, 33.47], [-4.38, 11.26, 32.79], [2.06, 6.23, 31.55], [1.74, 3.33, 32.32], [-1.81, 3.07, 32.44]], "largest_force_eV_per_A": 0.033}, "notes_on_the_results": {"warnings": ["Alone, the slab of FeSi has states deep in its gap, as a face that isn't fully reconstructed does. Its bare levels, the dipole and the work may therefore be far from a real surface's, and so may the line-up where the crystals hardly bond.", "The joined cell has rearranged, moving an atom of Hf in Hf₅Ge₃ by 1.4 Å, and another search could end elsewhere."]}, "run_times": ["structure search with the learned potential PET-MAD and D3 (256 atoms): 561 s on 16 vCPUs (AMD EPYC).", "r²SCAN+rVV10 potentials and edges of a bulk crystal in our DFT code (8 atoms): 6 s on 16 vCPUs (AMD EPYC).", "HSE06 band edges of a bulk crystal in our DFT code (8 atoms): 10 s on 16 vCPUs (AMD EPYC).", "r²SCAN+rVV10 relaxation of a slab in our DFT code, 7 runs (64 to 256 atoms): 69 to 1,258 s each on 16 vCPUs (AMD EPYC).", "r²SCAN+rVV10 single point of a slab in our DFT code, 3 runs (256 atoms): 550 to 865 s each on 60 vCPUs (Intel Xeon).", "r²SCAN+rVV10 single point of a slab in our DFT code, 4 runs (64 to 192 atoms): 120 to 350 s each on 16 vCPUs (AMD EPYC, Intel Xeon)."]}